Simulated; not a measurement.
{"formula": "Rb4CeO4", "space_group": "P-1", "property": "effective masses", "method": {"name": "r²SCAN without spin–orbit coupling or phonons, as the bare bands' conductivity masses, averaged over each edge's carriers at 300 K", "program": "The DFT code and BoltzTraP2 26.3.1"}, "notes": ["A carrier's mass is the harmonic mean over directions.", "The distance to the next band is the least at one k-point, among the states within 0.1 eV of the edge.", "A density-of-states mass gives the effective density of states at 300 K, and can lie under the conductivity mass where a band isn't parabolic.", "The remaining notes are on the crystal's structure and ground state.", "The gap in r²SCAN is typically 20 to 30% too narrow, by our tests."], "caution": "Some of these results are doubtful; see the notes after them.", "structure": {"cell": {"a": 6.949, "b": 6.97, "c": 10.454, "alpha": 79.36, "beta": 71.59, "gamma": 67.11}, "sites": [["Rb", "2i", 0.0119, 0.2724, 0.4419], ["Rb", "2i", 0.0953, 0.7334, 0.1784], ["Rb", "2i", 0.2544, 0.2342, 0.0234], ["Rb", "2i", 0.4587, 0.2226, 0.6117], ["Ce", "2i", 0.3473, 0.7155, 0.7592], ["O", "2i", 0.1542, 0.5254, 0.8056], ["O", "2i", 0.2039, 0.9649, 0.6288], ["O", "2i", 0.3421, 0.4619, 0.3614], ["O", "2i", 0.3465, 0.8503, 0.9239]], "relaxed_in": "r²SCAN", "starting_structure": "a guess, made by putting other elements into another crystal's structure, and relaxing or resizing it with learned potentials"}, "values": {"electron_mass_mₑ": 4.1, "electron_masses_by_direction_mₑ": {"at 9° from [1−10]": 3.2, "at 26° from [110]": 4.4, "at 15° from c": 5.3}, "electron_density_of_states_mass_mₑ": 2.4, "effective_density_of_conduction_states_at_300_K_per_cm3": 9.3e+19, "conduction_bottom_at": "Γ", "distance_to_the_next_conduction_band_eV": 0.05, "hole_mass_mₑ": 7.7, "hole_masses_by_direction_mₑ": {"at 4° from a": 3.8, "at 24° from the normal to the ac plane": 12, "at 10° from [01−1]": 27}, "hole_density_of_states_mass_mₑ": 7.8, "effective_density_of_valence_states_at_300_K_per_cm3": 5.4e+20, "valence_top_at": "Γ", "distance_to_the_next_valence_band_eV": 0.0}, "ground_state": {"method": "r²SCAN", "program": "dft", "energy_above_hull_meV_per_atom": 0, "magnetic_order": "none"}, "notes_on_the_results": {"notes": ["The conduction band may be cerium's 4f, which r²SCAN misplaces.", "The remaining notes are on the crystal's structure and ground state.", "Learned potentials relaxed some other structures of this formula and put them higher, and DFT didn't calculate them, so one may still be lower."], "on_the_method": {"known_error": "We have no test on bands as narrow as its electrons' and holes', whose masses depend strongly on the functional, and whose real carriers often hop as small polarons."}}, "run_times": {"this_property": ["r²SCAN single point with band energies, 5 runs (18 atoms, 24 k-points): from 23 s (bands at 67 k-points) to 48 s (bands at 320 k-points) on 16 vCPUs (Intel Xeon), summing to 3.1 min.", "BoltzTraP2, band interpolation and Boltzmann transport (18 atoms, 19 bands, 408 irreducible k-points): 8 s on 4 vCPUs (AMD EPYC).", "Together these used 50 vCPU-minutes."]}}